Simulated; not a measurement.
{"material": "Pnnm OsP₂(010) on C2/m Ga₄GeO₈(20-1)", "family": "junctions of semiconductors and insulators", "design": {"substrate": "Ga4GeO8", "film": "OsP2", "fit": 1}, "method": "One abrupt interface between two stoichiometric slabs in vacuum, at 0 K, with the film strained to the substrate. Indices are on the axes of each space group's standard setting. Each crystal was relaxed beforehand in r²SCAN+rVV10 in VASP. The learned potential PET-MAD ranked its faces and endings, and with D3 chose the arrangement, and but for magnetic metals and some other magnets set the film's thinning and inner displacements and each slab's far face, which DFT holds as they are. r²SCAN+rVV10 in our DFT code (PAW, 480 eV, dipole correction) relaxed up to 6 Å on each side of the interface, and the same atoms of each slab alone, for up to three pairs of endings. The values are those of the pair with the highest work of separation less the cost of its two cuts, which is the potential's less what the bare slabs gain in DFT. Band edges are those of the unstrained bulk crystals in HSE06, plus any spin–orbit shift from r²SCAN in VASP, lined up by the atoms' potentials in each slab's middle, and followed to the interface along any field there.", "check_against_measurements": {"summary": "The valence offsets were compared with published measurements on 103 pairs, whatever face was measured, and the conduction offsets on 40, many of them derived from measured gaps. They were 0.91 and 0.93 eV off (root mean square). Half of the valence offsets were within 0.38 eV, but 19 missed by over 1 eV, and the worst by 3.9 eV. Sorted afterwards, those with a face that is said to be made neutral by a partly filled plane, or with a warning of a field, did no better than predicting no change, and those with a gap of over 6 eV were about 1.2 eV off. The work and the dipole are unchecked. About a fifth of the library was added after this comparison: most of its magnets, ordered alloys and semimetals, every crystal of over 24 atoms, and those with Pr, Nd or a noble gas.", "properties": {"valence offset": {"bar": "missed, with a mean error in a change of 0.92 eV, against a bar of 0.35 and 1.76 for predicting no change", "least_change_taken_as_resolved": "0.95 eV"}, "conduction offset": {"bar": "missed, with a mean error in a change of 0.70 eV, against a bar of 0.35 and 1.42 for predicting no change", "least_change_taken_as_resolved": "0.95 eV"}}}, "known_limit": "Our DFT code often warns that a k-mesh, which is shifted off Γ, lacks the crystal's symmetry. For 107 bulk crystals with that warning, the HSE06 gaps were within 0.1 eV of VASP's. Its effect on the slabs is untested.", "warnings": ["Nothing tests how far the two crystals would react in time, or whether this interface could be grown. Other faces, endings or oxygen contents can give very different values."], "caution": "Some of these results are doubtful; see the notes after them.", "substrate": {"formula": "Ga4GeO8", "space_group": "C2/m", "lattice_lengths_A": [12.183, 3.007, 9.402], "face": "(20-1)", "cells_in_the_ending": 1, "outer_planes_before_relaxing": "O, Ga at 1.0 Å, GaO₂ at 2.2 Å, O at 2.6 Å", "on_the_relaxed_bare_face": "each element's outermost atom lies at a depth of 0.0 Å for O, 0.9 Å for Ga and 3.1 Å for Ge", "hse06_gap_eV": 4.25, "r2scan_rvv10_gap_without_spin_orbit_coupling_eV": 3.02, "spin_orbit_coupling_included": true, "bare_ionisation_energy_eV": 10.05, "bare_electron_affinity_eV": 5.8}, "film": {"formula": "OsP2", "space_group": "Pnnm", "lattice_lengths_A": [5.088, 5.895, 2.931], "face": "(010)", "cells_in_the_ending": 1, "outer_planes_before_relaxing": "P, Os at 0.7 Å, P at 1.5 Å, P at 2.9 Å", "on_the_relaxed_bare_face": "each element's outermost atom lies at a depth of 0.0 Å for P and 0.9 Å for Os", "note": "The lattice lengths are the unstrained crystal's, and the bare levels the strained film's.", "hse06_gap_eV": 1.38, "r2scan_rvv10_gap_without_spin_orbit_coupling_eV": 0.92, "spin_orbit_coupling_included": true, "bare_ionisation_energy_eV": 6.32, "bare_electron_affinity_eV": 4.94}, "fit": "3 cells of OsP₂(010) on 2 of Ga₄GeO₈(20-1), with [10-1] along [010], in 46.4 Å² and 150 atoms; the film is strained by +2.4% and +1.3% in the plane and −0.4% along its normal", "values": {"valence_offset_eV": 3.51, "conduction_offset_eV": 0.64, "work_of_separation_J_per_m2": 0.64, "shortest_distance_across_A": 1.72, "interface_dipole_eV": -0.22, "alignment": "staggered (type II), with the lower conduction edge in Ga₄GeO₈ and the higher valence edge in OsP₂"}, "standard_errors": {}, "definitions": {"valence_offset_eV": "The film's valence edge less the substrate's.", "conduction_offset_eV": "The film's conduction edge less the substrate's.", "work_of_separation_J_per_m2": "The energy to part the interface into two relaxed slabs, with the film still strained.", "shortest_distance_across_A": "The shortest distance between an atom of the substrate and one of the film.", "interface_dipole_eV": "How far joining raises the film's levels against the substrate's, from where a common vacuum level puts them."}, "search": ["the learned potential PET-MAD, with D3's dispersion, relaxed 32 placings, and has a work of separation of 1.09 J/m² for this one", "Ga₄GeO₈ ends, before relaxing and in one cell of its face, in O, Ga at 1.0 Å, GaO₂ at 2.2 Å, O at 2.6 Å", "OsP₂ ends, before relaxing and in one cell of its face, in P, Os at 0.7 Å, P at 1.5 Å, P at 2.9 Å"], "other_endings": [], "bonding": "shortest distance across 1.72 Å (P–O, the film's atom first); contacts within 1.17 times their covalent radii and 0.7 Å of both atoms' shortest: P–O 2.2 per nm² at 1.72 Å, Os–O 2.2 per nm² at 2.26 Å", "structure": {"cell_A": [[-6.014, 0.0, 0.0], [-1.504, -7.718, 0.0], [0.0, 0.0, 56.0]], "symbols": "O Ga O O Ga O Ge O Ga O O Ga O O Ga O O Ga O Ge O Ga O O Ga O O Ga O O Ga O Ge O Ga O O Ga O O Ga O O Ga O Ge O Ga O O Ga O O Ga O O Ga O Ge O Ga O O Ga O O Ga O O Ga O Ge O Ga O O Ga O P Os P P Os P P Os P P Os P P Os P P Os P P Os P P Os P P Os P P Os P P Os P P Os P P Os P P Os P P Os P P Os P P Os P P Os P P Os P P Os P P Os P P Os P P Os P P Os P", "substrate_atoms": 78, "positions_from_the_learned_potential_A": [[-4.51, -6.62, 7.04], [-3.01, -6.8, 7.92], [-4.51, -0.62, 9.07], [-3.01, -5.35, 9.28], [-4.51, -4.06, 9.5], [-3.01, -2.87, 9.4], [-3.01, -1.13, 10.14], [-4.51, -7.18, 10.96], [-3.01, -6.05, 11.22], [-4.51, -4.61, 11.37], [-4.51, -1.68, 11.3], [-4.51, -3.09, 12.48], [-3.01, -6.18, 13.16], [-3.01, -3.14, 13.5], [-4.51, -6.27, 14.19], [-3.01, -0.1, 15.2], [-4.51, -4.78, 15.33], [-3.01, -3.41, 15.42], [-4.51, -2.26, 15.74], [-4.51, -0.54, 16.36], [-3.01, -6.53, 16.99], [-4.51, -5.38, 17.31], [-3.01, -4.01, 17.4], [-3.01, -0.98, 17.53], [-3.01, -2.52, 18.54], [-4.51, -5.65, 19.23], [-4.51, -2.61, 19.56], [-3.01, -5.73, 20.22], [-3.01, -7.17, 21.42], [-3.01, -4.24, 21.39], [-4.51, -2.81, 21.45], [-3.01, -1.69, 21.85], [-4.51, -7.7, 22.55], [-4.51, -5.99, 23.32], [-3.0, -4.81, 23.26], [-4.5, -3.5, 23.52], [-4.51, -0.45, 23.65], [-4.56, -1.99, 24.64], [-3.02, -2.05, 25.67], [-1.5, -6.62, 7.04], [-6.01, -6.8, 7.92], [-1.51, -0.62, 9.07], [-6.01, -5.35, 9.28], [-1.51, -4.06, 9.5], [-6.02, -2.87, 9.4], [-6.02, -1.13, 10.14], [-1.51, -7.18, 10.96], [-6.02, -6.05, 11.22], [-1.5, -4.61, 11.37], [-1.51, -1.68, 11.3], [-1.5, -3.09, 12.48], [-6.01, -6.18, 13.16], [-6.01, -3.14, 13.5], [-1.5, -6.27, 14.19], [-6.01, -0.1, 15.2], [-1.5, -4.78, 15.33], [-6.01, -3.41, 15.42], [-1.5, -2.26, 15.74], [-1.5, -0.54, 16.36], [-6.01, -6.53, 16.99], [-1.5, -5.38, 17.31], [-6.01, -4.01, 17.4], [-6.01, -0.98, 17.53], [-6.01, -2.52, 18.54], [-1.5, -5.65, 19.23], [-1.5, -2.61, 19.56], [-6.01, -5.73, 20.22], [-6.01, -7.16, 21.41], [-6.01, -4.23, 21.4], [-1.51, -2.8, 21.46], [-6.01, -1.69, 21.86], [-1.51, -7.69, 22.54], [-1.5, -5.98, 23.3], [-6.02, -4.81, 23.26], [-1.52, -3.5, 23.49], [-1.51, -0.47, 23.69], [-1.47, -2.05, 24.68], [-6.01, -2.24, 25.66], [-4.82, -4.87, 48.96], [-0.99, -4.42, 48.18], [-1.77, -6.58, 47.55], [-6.34, -4.04, 46.08], [-2.57, -7.03, 45.34], [-1.84, -4.89, 44.61], [-4.82, -4.88, 43.16], [-1.07, -4.46, 42.42], [-1.82, -6.61, 41.68], [-6.34, -4.03, 40.22], [-2.57, -7.03, 39.48], [-1.82, -4.89, 38.74], [-4.82, -4.88, 37.29], [-1.07, -4.46, 36.55], [-1.82, -6.61, 35.81], [-6.34, -4.03, 34.35], [-2.57, -7.03, 33.61], [-1.82, -4.89, 32.87], [-4.85, -4.89, 31.42], [-1.06, -4.46, 30.68], [-1.83, -6.61, 29.95], [-6.28, -4.06, 28.43], [-2.52, -6.96, 27.85], [-1.81, -4.9, 26.94], [-6.32, -2.3, 48.96], [-2.5, -1.85, 48.18], [-3.27, -4.01, 47.55], [-1.83, -1.47, 46.08], [-4.07, -4.46, 45.34], [-3.35, -2.32, 44.61], [-6.33, -2.31, 43.16], [-2.58, -1.89, 42.42], [-3.33, -4.04, 41.68], [-1.83, -1.46, 40.22], [-4.08, -4.46, 39.48], [-3.32, -2.31, 38.74], [-6.33, -2.31, 37.29], [-2.58, -1.89, 36.55], [-3.33, -4.04, 35.81], [-1.83, -1.46, 34.35], [-4.08, -4.46, 33.61], [-3.32, -2.31, 32.87], [-6.34, -2.31, 31.42], [-2.58, -1.88, 30.68], [-3.33, -4.04, 29.96], [-1.75, -1.37, 28.53], [-3.99, -4.47, 27.87], [-3.33, -2.35, 27.34], [-3.32, -7.44, 48.96], [-5.5, -6.99, 48.18], [-4.77, -1.44, 47.55], [-4.84, -6.61, 46.08], [-5.58, -1.89, 45.34], [-6.35, -7.47, 44.61], [-3.32, -7.46, 43.16], [-5.58, -7.03, 42.42], [-4.83, -1.47, 41.68], [-4.84, -6.61, 40.22], [-5.58, -1.88, 39.48], [-6.33, -7.46, 38.74], [-3.32, -7.46, 37.29], [-5.58, -7.03, 36.55], [-4.83, -1.47, 35.81], [-4.84, -6.61, 34.35], [-5.58, -1.88, 33.61], [-6.33, -7.46, 32.87], [-3.34, -7.46, 31.42], [-5.58, -7.04, 30.69], [-4.85, -1.47, 29.96], [-4.81, -6.59, 28.47], [-5.53, -1.85, 27.83], [-6.36, -7.39, 27.01]], "relaxed_positions_A": [[-4.51, -6.62, 7.04], [-3.01, -6.8, 7.92], [-4.51, -0.62, 9.07], [-3.01, -5.35, 9.28], [-4.51, -4.06, 9.5], [-3.01, -2.87, 9.4], [-3.01, -1.13, 10.14], [-4.51, -7.18, 10.96], [-3.01, -6.05, 11.22], [-4.51, -4.61, 11.37], [-4.51, -1.68, 11.3], [-4.51, -3.09, 12.48], [-3.01, -6.18, 13.16], [-3.01, -3.14, 13.5], [-4.51, -6.27, 14.19], [-3.01, -0.1, 15.2], [-4.51, -4.78, 15.33], [-3.01, -3.41, 15.42], [-4.51, -2.26, 15.74], [-4.51, -0.54, 16.36], [-3.01, -6.53, 16.99], [-4.51, -5.38, 17.31], [-3.01, -4.01, 17.4], [-3.01, -0.98, 17.53], [-3.01, -2.52, 18.54], [-4.51, -5.65, 19.23], [-4.51, -2.61, 19.56], [-3.01, -5.74, 20.24], [-3.01, -7.19, 21.38], [-3.01, -4.25, 21.4], [-4.51, -2.82, 21.48], [-3.01, -1.69, 21.8], [-4.51, -7.7, 22.53], [-4.51, -5.99, 23.3], [-3.01, -4.81, 23.3], [-4.49, -3.48, 23.53], [-4.51, -0.47, 23.62], [-4.57, -1.98, 24.66], [-3.02, -2.01, 25.7], [-1.5, -6.62, 7.04], [-6.01, -6.8, 7.92], [-1.51, -0.62, 9.07], [-6.01, -5.35, 9.28], [-1.51, -4.06, 9.5], [-6.02, -2.87, 9.4], [-6.02, -1.13, 10.14], [-1.51, -7.18, 10.96], [-6.02, -6.05, 11.22], [-1.5, -4.61, 11.37], [-1.51, -1.68, 11.3], [-1.5, -3.09, 12.48], [-6.01, -6.18, 13.16], [-6.01, -3.14, 13.5], [-1.5, -6.27, 14.19], [-6.01, -0.1, 15.2], [-1.5, -4.78, 15.33], [-6.01, -3.41, 15.42], [-1.5, -2.26, 15.74], [-1.5, -0.54, 16.36], [-6.01, -6.53, 16.99], [-1.5, -5.38, 17.31], [-6.01, -4.01, 17.4], [-6.01, -0.98, 17.53], [-6.01, -2.52, 18.54], [-1.5, -5.65, 19.23], [-1.5, -2.61, 19.56], [-6.01, -5.73, 20.25], [-6.01, -7.19, 21.38], [-6.01, -4.24, 21.41], [-1.51, -2.82, 21.48], [-6.01, -1.7, 21.82], [-1.5, -7.7, 22.52], [-1.5, -5.99, 23.27], [-6.02, -4.81, 23.31], [-1.52, -3.48, 23.5], [-1.51, -0.48, 23.66], [-1.47, -2.03, 24.68], [-6.02, -2.23, 25.68], [-4.82, -4.86, 48.97], [-0.99, -4.41, 48.19], [-1.76, -6.57, 47.57], [-6.34, -4.03, 46.1], [-2.56, -7.02, 45.36], [-1.84, -4.88, 44.63], [-4.82, -4.87, 43.18], [-1.07, -4.44, 42.44], [-1.82, -6.6, 41.7], [-6.33, -4.02, 40.24], [-2.57, -7.01, 39.5], [-1.81, -4.87, 38.76], [-4.82, -4.87, 37.3], [-1.07, -4.44, 36.56], [-1.82, -6.6, 35.82], [-6.33, -4.02, 34.36], [-2.57, -7.01, 33.63], [-1.81, -4.87, 32.89], [-4.83, -4.88, 31.44], [-1.06, -4.45, 30.68], [-1.83, -6.6, 29.97], [-6.3, -4.03, 28.46], [-2.53, -6.95, 27.88], [-1.79, -4.89, 26.91], [-6.32, -2.28, 48.97], [-2.49, -1.84, 48.19], [-3.27, -3.99, 47.57], [-1.83, -1.45, 46.1], [-4.07, -4.44, 45.36], [-3.34, -2.31, 44.63], [-6.32, -2.3, 43.18], [-2.57, -1.87, 42.44], [-3.32, -4.02, 41.7], [-1.82, -1.45, 40.24], [-4.07, -4.44, 39.5], [-3.32, -2.3, 38.76], [-6.32, -2.3, 37.3], [-2.57, -1.87, 36.56], [-3.32, -4.02, 35.82], [-1.82, -1.45, 34.36], [-4.07, -4.44, 33.63], [-3.32, -2.3, 32.89], [-6.33, -2.3, 31.45], [-2.58, -1.88, 30.7], [-3.32, -4.04, 29.98], [-1.74, -1.38, 28.57], [-3.97, -4.46, 27.87], [-3.32, -2.32, 27.36], [-3.31, -7.43, 48.97], [-5.5, -6.98, 48.19], [-4.77, -1.42, 47.57], [-4.84, -6.6, 46.1], [-5.57, -1.87, 45.36], [-6.35, -7.45, 44.63], [-3.31, -7.44, 43.18], [-5.58, -7.02, 42.44], [-4.83, -1.45, 41.7], [-4.83, -6.59, 40.24], [-5.58, -1.87, 39.5], [-6.32, -7.45, 38.76], [-3.31, -7.44, 37.3], [-5.58, -7.02, 36.56], [-4.83, -1.45, 35.82], [-4.83, -6.59, 34.36], [-5.58, -1.87, 33.63], [-6.32, -7.45, 32.89], [-3.35, -7.44, 31.45], [-5.58, -7.02, 30.7], [-4.85, -1.45, 29.98], [-4.85, -6.6, 28.49], [-5.52, -1.82, 27.85], [-6.36, -7.36, 26.99]], "largest_force_eV_per_A": 0.064}, "notes_on_the_results": {"warnings": ["The slab of Ga₄GeO₈ carries a field, by which its levels are put 0.28 eV lower at the interface than in its middle. The values are less sure for that.", "Alone, the slab of OsP₂ has states deep in its gap, as a face that isn't fully reconstructed does. Its bare levels, the dipole and the work may therefore be far from a real surface's, and so may the line-up where the crystals hardly bond.", "The joined cell has next to no gap in r²SCAN, so the offsets depend on how the states there are filled."]}, "run_times": ["structure search with the learned potential PET-MAD and D3 (150 atoms): 336 s on 16 vCPUs (AMD EPYC).", "r²SCAN+rVV10 potentials and edges of a bulk crystal in our DFT code, 2 runs (6 to 13 atoms): 10 to 11 s each on 16 vCPUs (AMD EPYC, Intel Xeon).", "HSE06 band edges of a bulk crystal in our DFT code, 2 runs (6 to 13 atoms): 7 to 13 s each on 16 vCPUs (AMD EPYC, Intel Xeon).", "r²SCAN+rVV10 relaxation of a slab in our DFT code, 3 runs (72 to 150 atoms): 58 to 467 s each on 16 vCPUs (Intel Xeon).", "r²SCAN+rVV10 single point of a slab in our DFT code, 3 runs (72 to 150 atoms): 35 to 408 s each on 16 vCPUs (AMD EPYC, Intel Xeon)."]}